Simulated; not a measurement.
{"series": "Thermal ALD from MoOCl4 and B2H6", "what_changes": "the film or its face", "about": "These values are gathered from the members' own records, and the series may have further members that aren't given here. A pair of members is compared in the methods that have both. The methods disagree on it if two put it in opposite orders, each by more than any stated margin, and it's otherwise too close to tell if one is within that margin. Signs are counted likewise. A percentage is null where the mean size is within the margin. Agreement between methods doesn't show that they're right.", "quantities": [{"quantity": "the lowest temperature at which the film grows, limited or not, in K", "methods_and_checks": ["Our own mean-field simulations of thermal ALD on one face of the film, every 25 °C from 50 to 650 °C, with rate constants from plane-wave DFT: rev-vdW-DF2's structures and vibrations, and each functional's single points. Doses are 10 Pa of the precursor for 2 s and 100 Pa of each co-reactant for 10 s. optB88-vdW is close kin to rev-vdW-DF2, and RPBE has no dispersion, which can give a molecule a false barrier to landing. The model has only the film's own surface and buries free carbon only where a quantity says so, so it can miss the decomposition that ends a real window. It assumes that by-products never return, so that an uphill cycle can run, that a dose of Si or B limits itself, and that just one layer of a compound film can react in a cycle, and mixes freely. It also assumes that H and a co-reactant's own species don't crowd the precursor's, though in DFT's layers they do. Many windows rest on that, so a note gives rev-vdW-DF2's value with shared crowding where it differs. Each cycle has its own list of steps, whose choice can change a carbon-bearing precursor's growth hundreds of times, and decide whether there is any. A full layer can jam, since a step's products need their whole size in it, which can give a false lack of growth. Growth can be very sensitive to those sizes: making one residue 7% smaller cut one cycle's a hundredfold, and giving fragments that differ only in H their own sizes, in place of one, moved some onsets by over 200 K, in several functionals alike. Growth counts as the film's where it's near its composition, the precursor doesn't go on depositing with its residues, and no one foreign solid stays favoured, with over one atom a nm² of its foreign elements on the face, through all the doses (in unlimited growth, the precursor's) of the last cycle, or of most of the last ones where they swing. One usually is after some dose, so a real film may be impure. Growth doesn't count as self-limited where a longer dose of the precursor, or of a co-reactant with Al or Zn, was found to raise the deposit steeply, to several layers. All four functionals put every checked deposition from a halide, a carbonyl or RuO4 too far uphill, by about half of its enthalpy's mean size, so a lack of growth, or etching, may be false even where they agree. This model missed our pass mark against published processes (70% of each outcome right, and temperatures within 50 K, better than guessing their median and 75% in order). So did an earlier version, whose cases guided its changes. It ran at its own doses, on flat faces, and is fitted to no case, but wasn't built blind to any. Growth counted, self-limited or not, at any temperature that the paper tried, unless one foreign solid stayed favoured. The figures are rev-vdW-DF2's. Its new cases are too few for a pass. Of 6 processes that grew the metal, it grew it in 3, but all of those are just old cases with one more dose. In 6 that grew an oxide or a nitride, it grew no metal, but nothing else either. For 7 precursors, its temperatures of decomposition were a mean 219 K from the published ones (42% of the absolute temperature; +162 K with its sign), or 120 K (23%; +40 K) if their carbon can become graphite, against 85 K for guessing their median. Many of the published ones are only upper bounds, and one is disputed. On the old cases, which are no test of the changes, it grew the metal in 19 of the 24 that did (RPBE in 4, and rev-vdW-DF2 in 2 if every adsorbate crowds every other), and wrongly in 3 of the 11 that didn't. It was off by 78 K (16%; +58 K) in 18 lowest reported temperatures of growth, against 47 K for guessing, and by 267 K (50%; +255 K) in 8 of decomposition, or 126 K (24%; +37 K) with graphite, against 86 K. Temperatures outside 50 to 650 °C count as those ends, and without graphite 9 of the 15 precursors didn't decompose below 650 °C. Most of the processes that grew the metal burn the ligands of Ru, Rh or Ir, and none confirms the model's growth from a chloride, or of a silicide or an aluminide. The model also missed our pass mark on published processes for Co, Cu, Ni, Pt, W and four nitrides, with no silicide or aluminide among them. They were listed beforehand, but the model was then changed after runs on closely related cycles, and a few weren't calculated. In rev-vdW-DF2 it grew the metal in 13 of 15 that did (7 if every adsorbate crowds every other, and 4 in RPBE), though two of those were only a Cu precursor's own decomposition. The count stayed at 13 until more of nitrogen's steps were added, which made it 14, but that came after these results had been seen, so the gain is no test. It grew the metal in just 2 of 12 more that had been set aside as poorer tests. It grew a conducting nitride in 2 of 10 that did, and only from 450 °C. Of 28 that gave an oxide, another nitride or nothing, it wrongly grew the conductor in 11 (4 with that crowding), and nothing in 14. With O₂ or O₃ as the only co-reactant, all 12 processes of Co, Cu, Ni and W really gave oxides, but it gave the metal in 7. It was off by a mean 122 K (23% of the absolute temperature; +89 K with its sign) in 11 lowest reported temperatures of growth, most of all on the nitrides, against 79 K for guessing their median. In 11 temperatures of decomposition, many only bounds and none on Cu or Ni, it was off by 264 K (51%; +264 K), or 135 K (26%; +84 K) with graphite, against 66 K. Those figures count as 650 °C the 2 that didn't grow below that, and the 7 that didn't decompose (1 with graphite)."], "members": [{"member": "Mo(110)", "note": "None up to 923 K in rev-vdW-DF2, r²SCAN+rVV10, optB88-vdW and RPBE. MoOCl3 leaves as fast as its vapour pressure in the model allows at 50 °C in optB88-vdW. That rate is an upper bound, and the pressure can be several powers of ten off, so any etching, onset or end of growth there is unsure. Near or below the simulated amounts of O*, DFT's layers rebuild the face or react, so their saturation is unsure, and a real face may go on reacting."}, {"member": "Mo(111)", "note": "None up to 923 K in r²SCAN+rVV10 and RPBE. With shared crowding, none. The cycles already deposit from 473 K in rev-vdW-DF2 (solid MoB), 448 K in optB88-vdW (solid MoB2) and 448 K in RPBE (solid MoB), and only the favouring of that solid keeps this from counting. How much of it would form wasn't calculated. At 350 °C rev-vdW-DF2 favours solid MoCl2 after MoOCl4, by 0.20 eV an atom; and B after B2H6, by 2.06 eV an atom. The model keeps such atoms on top, for another dose to remove, so a real film may be less pure, or that solid. Near or below the simulated amounts of B*, DFT's layers rebuild the face or react, so their saturation is unsure, and a real face may go on reacting.", "rev-vdW-DF2": 573.0, "optB88-vdW": 573.0}, {"member": "Mo(321)", "note": "None up to 923 K in rev-vdW-DF2, r²SCAN+rVV10 and optB88-vdW. The cycles already deposit from 523 K in RPBE (solid B2O3), and only the favouring of that solid keeps this from counting. How much of it would form wasn't calculated. In the model all sites are alike, and each fragment and top has the best place that was found, so on this face every site can act as the step's edge, and the terraces have no paths of their own. Up to 400 °C the film is etched as MoOCl3 in only some functionals (150, 225 and 300 to 400 °C in RPBE), so that may be their error. Up to 400 °C the film is etched as MoO2Cl2 in only some functionals (175 to 200 °C in RPBE), so that may be their error. Near or below the simulated amounts of B* and O*, DFT's layers rebuild the face or react, so their saturation is unsure, and a real face may go on reacting.", "RPBE": 548.0}]}, {"quantity": "the width of the film's window of self-limited growth up to 400 °C, in K (25 for each temperature in it)", "methods_and_checks": ["Our own mean-field simulations of thermal ALD on one face of the film, every 25 °C from 50 to 650 °C, with rate constants from plane-wave DFT: rev-vdW-DF2's structures and vibrations, and each functional's single points. Doses are 10 Pa of the precursor for 2 s and 100 Pa of each co-reactant for 10 s. optB88-vdW is close kin to rev-vdW-DF2, and RPBE has no dispersion, which can give a molecule a false barrier to landing. The model has only the film's own surface and buries free carbon only where a quantity says so, so it can miss the decomposition that ends a real window. It assumes that by-products never return, so that an uphill cycle can run, that a dose of Si or B limits itself, and that just one layer of a compound film can react in a cycle, and mixes freely. It also assumes that H and a co-reactant's own species don't crowd the precursor's, though in DFT's layers they do. Many windows rest on that, so a note gives rev-vdW-DF2's value with shared crowding where it differs. Each cycle has its own list of steps, whose choice can change a carbon-bearing precursor's growth hundreds of times, and decide whether there is any. A full layer can jam, since a step's products need their whole size in it, which can give a false lack of growth. Growth can be very sensitive to those sizes: making one residue 7% smaller cut one cycle's a hundredfold, and giving fragments that differ only in H their own sizes, in place of one, moved some onsets by over 200 K, in several functionals alike. Growth counts as the film's where it's near its composition, the precursor doesn't go on depositing with its residues, and no one foreign solid stays favoured, with over one atom a nm² of its foreign elements on the face, through all the doses (in unlimited growth, the precursor's) of the last cycle, or of most of the last ones where they swing. One usually is after some dose, so a real film may be impure. Growth doesn't count as self-limited where a longer dose of the precursor, or of a co-reactant with Al or Zn, was found to raise the deposit steeply, to several layers. All four functionals put every checked deposition from a halide, a carbonyl or RuO4 too far uphill, by about half of its enthalpy's mean size, so a lack of growth, or etching, may be false even where they agree. This model missed our pass mark against published processes (70% of each outcome right, and temperatures within 50 K, better than guessing their median and 75% in order). So did an earlier version, whose cases guided its changes. It ran at its own doses, on flat faces, and is fitted to no case, but wasn't built blind to any. Growth counted, self-limited or not, at any temperature that the paper tried, unless one foreign solid stayed favoured. The figures are rev-vdW-DF2's. Its new cases are too few for a pass. Of 6 processes that grew the metal, it grew it in 3, but all of those are just old cases with one more dose. In 6 that grew an oxide or a nitride, it grew no metal, but nothing else either. For 7 precursors, its temperatures of decomposition were a mean 219 K from the published ones (42% of the absolute temperature; +162 K with its sign), or 120 K (23%; +40 K) if their carbon can become graphite, against 85 K for guessing their median. Many of the published ones are only upper bounds, and one is disputed. On the old cases, which are no test of the changes, it grew the metal in 19 of the 24 that did (RPBE in 4, and rev-vdW-DF2 in 2 if every adsorbate crowds every other), and wrongly in 3 of the 11 that didn't. It was off by 78 K (16%; +58 K) in 18 lowest reported temperatures of growth, against 47 K for guessing, and by 267 K (50%; +255 K) in 8 of decomposition, or 126 K (24%; +37 K) with graphite, against 86 K. Temperatures outside 50 to 650 °C count as those ends, and without graphite 9 of the 15 precursors didn't decompose below 650 °C. Most of the processes that grew the metal burn the ligands of Ru, Rh or Ir, and none confirms the model's growth from a chloride, or of a silicide or an aluminide. The model also missed our pass mark on published processes for Co, Cu, Ni, Pt, W and four nitrides, with no silicide or aluminide among them. They were listed beforehand, but the model was then changed after runs on closely related cycles, and a few weren't calculated. In rev-vdW-DF2 it grew the metal in 13 of 15 that did (7 if every adsorbate crowds every other, and 4 in RPBE), though two of those were only a Cu precursor's own decomposition. The count stayed at 13 until more of nitrogen's steps were added, which made it 14, but that came after these results had been seen, so the gain is no test. It grew the metal in just 2 of 12 more that had been set aside as poorer tests. It grew a conducting nitride in 2 of 10 that did, and only from 450 °C. Of 28 that gave an oxide, another nitride or nothing, it wrongly grew the conductor in 11 (4 with that crowding), and nothing in 14. With O₂ or O₃ as the only co-reactant, all 12 processes of Co, Cu, Ni and W really gave oxides, but it gave the metal in 7. It was off by a mean 122 K (23% of the absolute temperature; +89 K with its sign) in 11 lowest reported temperatures of growth, most of all on the nitrides, against 79 K for guessing their median. In 11 temperatures of decomposition, many only bounds and none on Cu or Ni, it was off by 264 K (51%; +264 K), or 135 K (26%; +84 K) with graphite, against 66 K. Those figures count as 650 °C the 2 that didn't grow below that, and the 7 that didn't decompose (1 with graphite)."], "members": [{"member": "Mo(110)", "note": "MoOCl3 leaves as fast as its vapour pressure in the model allows at 50 °C in optB88-vdW. That rate is an upper bound, and the pressure can be several powers of ten off, so any etching, onset or end of growth there is unsure. Near or below the simulated amounts of O*, DFT's layers rebuild the face or react, so their saturation is unsure, and a real face may go on reacting.", "rev-vdW-DF2": 0.0, "r²SCAN+rVV10": 0.0, "optB88-vdW": 0.0, "RPBE": 0.0}, {"member": "Mo(111)", "note": "With shared crowding, 0 K. At 350 °C rev-vdW-DF2 favours solid MoCl2 after MoOCl4, by 0.20 eV an atom; and B after B2H6, by 2.06 eV an atom. The model keeps such atoms on top, for another dose to remove, so a real film may be less pure, or that solid. Near or below the simulated amounts of B*, DFT's layers rebuild the face or react, so their saturation is unsure, and a real face may go on reacting.", "rev-vdW-DF2": 100.0, "r²SCAN+rVV10": 0.0, "optB88-vdW": 75.0, "RPBE": 0.0}, {"member": "Mo(321)", "note": "In the model all sites are alike, and each fragment and top has the best place that was found, so on this face every site can act as the step's edge, and the terraces have no paths of their own. Up to 400 °C the film is etched as MoOCl3 in only some functionals (150, 225 and 300 to 400 °C in RPBE), so that may be their error. Up to 400 °C the film is etched as MoO2Cl2 in only some functionals (175 to 200 °C in RPBE), so that may be their error. Near or below the simulated amounts of B* and O*, DFT's layers rebuild the face or react, so their saturation is unsure, and a real face may go on reacting.", "rev-vdW-DF2": 0.0, "r²SCAN+rVV10": 0.0, "optB88-vdW": 0.0, "RPBE": 25.0}], "agreement": {"margin": 25.0, "all methods but RPBE": {"on_each_member's_sign": {"agree": 0, "disagree": 0, "too_close_to_tell": 3}, "on_each_pair's_order": {"agree": 0, "disagree": 0, "too_close_to_tell": 3}}, "all methods": {"on_each_member's_sign": {"agree": 0, "disagree": 0, "too_close_to_tell": 3}, "on_each_pair's_order": {"agree": 0, "disagree": 0, "too_close_to_tell": 3}}, "r²SCAN+rVV10 against rev-vdW-DF2": {"on_each_member's_sign": {"agree": 0, "disagree": 0, "too_close_to_tell": 3}, "on_each_pair's_order": {"agree": 0, "disagree": 0, "too_close_to_tell": 3}, "mean_difference": -33.3, "mean_absolute_difference_as_percent_of_the_mean_size": 100.0, "mean_absolute_difference_in_changes_between_members_as_percent_of_their_mean_size": 100.0}, "optB88-vdW against rev-vdW-DF2": {"on_each_member's_sign": {"agree": 1, "disagree": 0, "too_close_to_tell": 2}, "on_each_pair's_order": {"agree": 2, "disagree": 0, "too_close_to_tell": 1}, "mean_difference": -8.33, "mean_absolute_difference_as_percent_of_the_mean_size": 25.0, "mean_absolute_difference_in_changes_between_members_as_percent_of_their_mean_size": 25.0}, "RPBE against rev-vdW-DF2": {"on_each_member's_sign": {"agree": 0, "disagree": 0, "too_close_to_tell": 3}, "on_each_pair's_order": {"agree": 0, "disagree": 0, "too_close_to_tell": 3}, "mean_difference": -25.0, "mean_absolute_difference_as_percent_of_the_mean_size": 125.0, "mean_absolute_difference_in_changes_between_members_as_percent_of_their_mean_size": 125.0}}}]}